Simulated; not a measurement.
{"formula": "TcTeS", "space_group": "F-43m", "property": "Bader charges", "method": {"name": "r²SCAN, with Bader's analysis of the density", "program": "our DFT code", "known_error": "In our tests on over 100 crystals, our DFT code's and VASP's mean charges of an element differed by 0.01 e in the median, and by about 0.3 e at most, in perchlorates, where our DFT code's match a calculation with all the electrons."}, "notes": ["A Bader charge is not an oxidation state: in a salt it's usually smaller, and in an alloy it also counts how the atoms share the space.", "Our own script averages the atoms' charges, and gives any maximum of the density on a bond between two like atoms of a non-metal or metalloid to those atoms.", "Electrons between the atoms, as in an electride, count as an atom's unless the density has a maximum there.", "The values leave out spin–orbit coupling."], "caution": "The crystal's structure or ground state is in some doubt; see the notes after the results.", "values": {"mean_charges_e": {"Tc": 0.7, "Te": -0.15, "S": -0.55}, "mean_basin_volumes_Å3": {"Tc": 14.0, "Te": 29.4, "S": 21.6}}, "structure": {"cell": {"a": 10.134}, "sites": [["Tc", "16e", 0.097, 0.097, 0.097], ["Te", "16e", 0.3711, 0.3711, 0.3711], ["S", "16e", 0.8726, 0.8726, 0.8726]], "relaxed_in": "r²SCAN", "starting_structure": "a guess, made by putting other elements into another crystal's structure, and relaxing or resizing it with learned potentials"}, "ground_state": {"method": "r²SCAN", "program": "our DFT code", "energy_above_hull_meV_per_atom": 0, "magnetic_order": "none"}, "notes_on_the_results": {"notes": ["The remaining notes are on the crystal's structure and ground state.", "The ground state's bands, in r²SCAN, touch or overlap only slightly, and that functional can close a real gap."]}, "run_times": {"this_property": ["Our DFT code, r²SCAN single point with Bader charges (12 atoms, 7×7×7 k-mesh): 75 s on 4 vCPUs (Intel Xeon)."]}}